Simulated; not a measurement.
{"material": "P2₁3 CoSi(110) on F-43m ZnS(110)", "family": "metals on semiconductors and insulators", "design": {"substrate": "ZnS", "film": "CoSi", "fit": 1}, "method": "One abrupt interface between two stoichiometric slabs in vacuum, at 0 K, with the film strained to the substrate. Indices are on the axes of each space group's standard setting. Each crystal was relaxed beforehand in r²SCAN+rVV10 in VASP. The learned potential PET-MAD ranked its faces and endings, and with D3 chose the arrangement, and but for magnetic metals and some other magnets set the film's thinning and inner displacements and each slab's far face, which DFT holds as they are. r²SCAN+rVV10 in our DFT code (PAW, 480 eV, dipole correction) relaxed up to 6 Å on each side of the interface, and the same atoms of each slab alone, for up to three pairs of endings. The values are those of the pair with the highest work of separation less the cost of its two cuts, which is the potential's less what the bare slabs gain in DFT. Band edges are those of the unstrained bulk crystals in HSE06, plus any spin–orbit shift from r²SCAN in VASP, lined up by the atoms' potentials in each slab's middle, and followed to the interface along any field there.", "check_against_measurements": {"summary": "The barriers were compared with published measurements on 249 pairs, whatever face was measured and with a pair's two barriers related by its measured gap, and were 0.45 eV off for electrons and 0.53 for holes (root mean square), with the largest misses on wide gaps. Their differences between two substrates under one metal beat predicting none, though for electrons only narrowly without the gaps of over 5 eV, but those between two metals on one substrate didn't: they were 0.44 eV off against 0.38, though 70% of those measured at 0.2 eV or more had the right sign. The works were compared with those of 62 pairs, mostly from liquid drops on ceramics or glass and then raised by 28% (the median by which the solid metals' calculated surface energies exceed their liquids' measured surface tensions), and were 0.76 J/m² too high on average, most of all on nitrides, SiC and diamond, and their differences were worse than predicting none (1.04 against 0.54 J/m²). The dipole is unchecked. Where two metals' barriers were calculated to differ by 0.65 eV or more, the measured difference was typically a third of that, so a ranking of metals is the calculation's, and may not hold in real contacts. The 25 electron barriers that were calculated at 0.6 eV or less, with 1.5 eV or more for holes, were 0.5 eV too low on average. About a fifth of the library was added after this comparison: most of its magnets, ordered alloys and semimetals, every crystal of over 24 atoms, and those with Pr, Nd or a noble gas. Eleven electron barriers with those metals, seven of them Cr's, were then 0.77 eV off, or 0.43 without Cr on BN, which was 2.2 eV too low. Three more were stopped unfinished.", "properties": {"electron barrier": {"bar": "missed, with an error in a change of substrate of 0.63 eV, against a bar of 0.40 and 1.31 for predicting no change", "least_change_taken_as_resolved": "0.65 eV"}, "hole barrier": {"bar": "missed, with an error in a change of substrate of 0.80 eV, against a bar of 0.40 and 1.71 for predicting no change", "least_change_taken_as_resolved": "0.8 eV"}}, "failed": {"a barrier's change between two metals on one substrate": "an error of 0.44 eV, against a bar of 0.40 and 0.38 for predicting no change", "work of separation": "an error in a change of 1.04 J/m², against a bar of 0.45 and 0.54 for predicting no change"}}, "known_limit": "Against measurements of liquid metals on crystals with a gap, this method's works of separation did worse than predicting no change. They are those of ideal, clean faces, and can be many times the measured ones, above all on diamond, SiC and nitrides. Our DFT code often warns that a k-mesh, which is shifted off Γ, lacks the crystal's symmetry. For 107 bulk crystals with that warning, the HSE06 gaps were within 0.1 eV of VASP's. Its effect on the slabs is untested.", "warnings": ["Nothing tests how far the two crystals would react in time, or whether this interface could be grown. Other faces, endings or oxygen contents can give very different values."], "substrate": {"formula": "ZnS", "space_group": "F-43m", "lattice_lengths_A": [5.37, 5.37, 5.37], "face": "(110)", "cells_in_the_ending": 1, "outer_planes_before_relaxing": "ZnS, ZnS at 1.9 Å", "on_the_relaxed_bare_face": "each element's outermost atom lies at a depth of 0.0 Å for S and 0.6 Å for Zn", "hse06_gap_eV": 3.4, "r2scan_rvv10_gap_without_spin_orbit_coupling_eV": 2.7, "spin_orbit_coupling_included": true, "bare_ionisation_energy_eV": 6.79, "bare_electron_affinity_eV": 3.39}, "film": {"formula": "CoSi", "space_group": "P2_13", "lattice_lengths_A": [4.376, 4.376, 4.376], "face": "(110)", "cells_in_the_ending": 1, "outer_planes_before_relaxing": "Si, CoSi at 0.6 Å, Co₂ at 1.4 Å, CoSi at 2.1 Å", "on_the_relaxed_bare_face": "each element's outermost atom lies at a depth of 0.0 Å for Si and 0.6 Å for Co", "note": "The lattice lengths are the unstrained crystal's, and the bare levels the strained film's.", "bare_work_function_eV": 5.11}, "fit": "3 cells of CoSi(110) on 4 of ZnS(110), with [1-11] along [1-10], in 81.6 Å² and 176 atoms; the film is strained by +0.2% and +0.2% in the plane and +0.0% along its normal", "values": {"electron_barrier_eV": 1.28, "hole_barrier_eV": 2.12, "work_of_separation_J_per_m2": 0.9, "shortest_distance_across_A": 2.15, "interface_dipole_eV": 0.44}, "standard_errors": {}, "definitions": {"electron_barrier_eV": "The substrate's conduction edge less the Fermi level.", "hole_barrier_eV": "The Fermi level less the substrate's valence edge.", "work_of_separation_J_per_m2": "The energy to part the interface into two relaxed slabs, with the film still strained.", "shortest_distance_across_A": "The shortest distance between an atom of the substrate and one of the film.", "interface_dipole_eV": "How far joining raises the film's levels against the substrate's, from where a common vacuum level puts them."}, "search": ["the learned potential PET-MAD, with D3's dispersion, relaxed 32 placings, and has a work of separation of 1.02 J/m² for this one", "ZnS ends, before relaxing and in one cell of its face, in ZnS, ZnS at 1.9 Å", "CoSi ends, before relaxing and in one cell of its face, in Si, CoSi at 0.6 Å, Co₂ at 1.4 Å, CoSi at 2.1 Å", "CoSi is chiral, and the search may have laid it in either hand"], "other_endings": [], "bonding": "shortest distance across 2.15 Å (Si–S, the film's atom first); contacts within 1.17 times their covalent radii and 0.7 Å of both atoms' shortest: Si–S 3.7 per nm² at 2.15–2.30 Å, Si–Zn 4.9 per nm² at 2.32–2.61 Å, Co–S 2.5 per nm² at 2.33–2.56 Å, Co–Zn 3.7 per nm² at 2.38–2.88 Å", "structure": {"cell_A": [[7.595, 0.0, 0.0], [0.0, 10.741, 0.0], [0.0, 0.0, 44.8]], "symbols": "Zn S Zn S Zn S Zn S Zn S Zn S Zn S Zn S Zn S Zn S Zn S Zn S Zn S Zn S Zn S Zn S Zn S Zn S Zn S Zn S Zn S Zn S Zn S Zn S Zn S Zn S Zn S Zn S Zn S Zn S Zn S Zn S Zn S Zn S Zn S Zn S Zn S Zn S Zn S Zn S Si Co Si Co Co Co Si Si Si Co Si Co Co Co Si Si Si Co Si Co Co Co Si Si Si Co Si Co Co Co Si Si Si Co Si Co Co Co Si Si Si Co Si Co Co Co Si Si Si Co Si Co Co Co Si Si Si Co Si Co Co Co Si Si Si Co Si Co Co Co Si Si Si Co Si Co Co Co Si Si Si Co Si Co Co Co Si Si Si Co Si Co Co Co Si Si", "substrate_atoms": 80, "positions_from_the_learned_potential_A": [[1.9, 3.07, 7.65], [3.8, 4.12, 7.09], [0.0, 10.74, 9.03], [1.9, 1.34, 9.13], [1.9, 2.7, 11.04], [0.0, 4.05, 10.99], [3.8, 5.37, 12.91], [1.9, 1.34, 12.91], [1.9, 2.69, 14.81], [3.8, 4.03, 14.81], [0.0, 0.0, 16.71], [1.9, 1.34, 16.71], [1.9, 2.69, 18.6], [0.0, 4.03, 18.6], [7.56, 0.02, 20.45], [1.9, 1.31, 20.45], [1.87, 2.81, 22.17], [7.57, 4.04, 22.5], [0.03, 0.11, 24.16], [1.99, 1.39, 24.06], [1.9, 8.44, 7.65], [3.8, 9.49, 7.09], [0.0, 5.37, 9.03], [1.9, 6.71, 9.13], [1.9, 8.07, 11.04], [0.0, 9.42, 10.99], [3.8, 10.74, 12.91], [1.9, 6.71, 12.91], [1.9, 8.06, 14.81], [3.8, 9.4, 14.81], [0.0, 5.37, 16.71], [1.9, 6.71, 16.71], [1.9, 8.06, 18.6], [0.0, 9.4, 18.6], [7.58, 5.34, 20.54], [1.89, 6.68, 20.46], [1.89, 8.05, 22.31], [0.03, 9.42, 22.34], [0.15, 5.19, 24.58], [1.99, 6.63, 24.11], [5.69, 3.07, 7.65], [7.59, 4.12, 7.09], [3.8, 10.74, 9.03], [5.7, 1.34, 9.13], [5.7, 2.7, 11.04], [3.8, 4.05, 10.99], [0.0, 5.37, 12.91], [5.7, 1.34, 12.91], [5.7, 2.69, 14.81], [0.0, 4.03, 14.81], [3.8, 0.0, 16.71], [5.7, 1.34, 16.71], [5.7, 2.69, 18.6], [3.8, 4.03, 18.6], [3.83, 0.01, 20.49], [5.7, 1.38, 20.57], [5.7, 2.65, 22.57], [3.82, 4.0, 22.34], [3.82, 10.63, 24.25], [5.71, 1.32, 24.51], [5.69, 8.44, 7.65], [7.59, 9.49, 7.09], [3.8, 5.37, 9.03], [5.7, 6.71, 9.13], [5.7, 8.07, 11.04], [3.8, 9.42, 10.99], [0.0, 10.74, 12.91], [5.7, 6.71, 12.91], [5.7, 8.06, 14.81], [0.0, 9.4, 14.81], [3.8, 5.37, 16.71], [5.7, 6.71, 16.71], [5.7, 8.06, 18.6], [3.8, 9.4, 18.6], [3.82, 5.39, 20.48], [5.71, 6.72, 20.54], [5.73, 8.1, 22.4], [3.81, 9.36, 22.38], [3.33, 4.71, 24.48], [6.04, 6.87, 24.43], [7.48, 1.58, 37.71], [3.25, 7.28, 37.14], [2.44, 9.39, 37.15], [3.29, 0.69, 36.5], [0.71, 10.62, 36.33], [4.33, 9.18, 35.58], [1.58, 2.0, 35.83], [2.49, 7.72, 35.07], [2.47, 10.42, 34.71], [0.71, 9.05, 34.11], [7.56, 0.44, 34.14], [0.72, 2.53, 33.46], [3.25, 8.8, 33.22], [1.79, 0.23, 32.58], [4.07, 0.23, 32.59], [7.55, 9.51, 32.02], [7.56, 1.46, 31.63], [3.25, 7.25, 31.07], [2.5, 9.41, 31.04], [3.26, 0.75, 30.39], [0.73, 10.6, 30.17], [4.33, 9.19, 29.54], [1.54, 2.02, 29.5], [2.5, 7.72, 28.95], [2.46, 10.41, 28.54], [0.71, 9.05, 28.05], [7.56, 0.48, 27.82], [0.75, 2.56, 27.36], [3.18, 8.77, 27.14], [1.84, 0.26, 26.4], [4.09, 0.1, 26.65], [0.04, 9.42, 26.0], [2.41, 5.16, 37.71], [5.79, 0.11, 37.14], [4.98, 2.23, 37.15], [5.82, 4.27, 36.5], [3.24, 3.46, 36.33], [6.86, 2.01, 35.58], [4.11, 5.58, 35.83], [5.03, 0.56, 35.07], [5.0, 3.26, 34.71], [3.24, 1.89, 34.11], [2.5, 4.02, 34.14], [3.25, 6.11, 33.46], [5.78, 1.64, 33.22], [4.33, 3.81, 32.58], [6.61, 3.81, 32.59], [2.49, 2.35, 32.02], [2.49, 5.04, 31.63], [5.79, 0.1, 31.05], [5.02, 2.24, 31.04], [5.77, 4.31, 30.4], [3.25, 3.42, 30.17], [6.84, 2.0, 29.49], [4.06, 5.6, 29.54], [5.07, 0.57, 28.91], [5.03, 3.23, 28.53], [3.27, 1.88, 27.97], [2.46, 4.08, 27.95], [3.26, 6.14, 27.4], [5.77, 1.66, 26.96], [4.29, 3.85, 26.48], [6.62, 3.81, 26.43], [2.46, 2.58, 25.93], [4.94, 8.74, 37.71], [0.72, 3.7, 37.14], [7.51, 5.81, 37.15], [0.76, 7.85, 36.5], [5.77, 7.04, 36.33], [1.8, 5.6, 35.58], [6.64, 9.16, 35.83], [7.56, 4.14, 35.07], [7.53, 6.84, 34.71], [5.78, 5.47, 34.11], [5.03, 7.6, 34.14], [5.78, 9.69, 33.46], [0.72, 5.22, 33.22], [6.86, 7.39, 32.58], [1.54, 7.39, 32.59], [5.02, 5.93, 32.02], [5.03, 8.62, 31.63], [0.72, 3.67, 31.05], [7.55, 5.82, 31.05], [0.72, 7.91, 30.43], [5.78, 7.0, 30.18], [1.78, 5.6, 29.54], [6.6, 9.19, 29.54], [7.55, 4.13, 28.93], [7.56, 6.82, 28.57], [5.77, 5.46, 28.04], [5.0, 7.64, 27.89], [5.83, 9.68, 27.4], [0.67, 5.22, 27.12], [6.94, 7.4, 26.5], [1.63, 7.25, 26.27], [4.95, 5.92, 26.01]], "relaxed_positions_A": [[1.9, 3.07, 7.65], [3.8, 4.12, 7.09], [0.0, 10.74, 9.03], [1.9, 1.34, 9.13], [1.9, 2.7, 11.04], [0.0, 4.05, 10.99], [3.8, 5.37, 12.91], [1.9, 1.34, 12.91], [1.9, 2.69, 14.81], [3.8, 4.03, 14.81], [0.0, 0.0, 16.71], [1.9, 1.34, 16.71], [1.9, 2.69, 18.6], [0.0, 4.03, 18.6], [7.56, 0.02, 20.47], [1.9, 1.31, 20.43], [1.88, 2.83, 22.14], [7.57, 4.06, 22.48], [0.08, 0.11, 24.19], [2.0, 1.44, 23.99], [1.9, 8.44, 7.65], [3.8, 9.49, 7.09], [0.0, 5.37, 9.03], [1.9, 6.71, 9.13], [1.9, 8.07, 11.04], [0.0, 9.42, 10.99], [3.8, 10.74, 12.91], [1.9, 6.71, 12.91], [1.9, 8.06, 14.81], [3.8, 9.4, 14.81], [0.0, 5.37, 16.71], [1.9, 6.71, 16.71], [1.9, 8.06, 18.6], [0.0, 9.4, 18.6], [7.57, 5.35, 20.54], [1.89, 6.68, 20.46], [1.88, 8.04, 22.32], [0.03, 9.41, 22.34], [0.14, 5.2, 24.61], [2.0, 6.61, 24.12], [5.69, 3.07, 7.65], [7.59, 4.12, 7.09], [3.8, 10.74, 9.03], [5.7, 1.34, 9.13], [5.7, 2.7, 11.04], [3.8, 4.05, 10.99], [0.0, 5.37, 12.91], [5.7, 1.34, 12.91], [5.7, 2.69, 14.81], [0.0, 4.03, 14.81], [3.8, 0.0, 16.71], [5.7, 1.34, 16.71], [5.7, 2.69, 18.6], [3.8, 4.03, 18.6], [3.83, 0.01, 20.5], [5.7, 1.37, 20.55], [5.71, 2.65, 22.55], [3.84, 4.03, 22.33], [3.8, 10.68, 24.25], [5.72, 1.32, 24.45], [5.69, 8.44, 7.65], [7.59, 9.49, 7.09], [3.8, 5.37, 9.03], [5.7, 6.71, 9.13], [5.7, 8.07, 11.04], [3.8, 9.42, 10.99], [0.0, 10.74, 12.91], [5.7, 6.71, 12.91], [5.7, 8.06, 14.81], [0.0, 9.4, 14.81], [3.8, 5.37, 16.71], [5.7, 6.71, 16.71], [5.7, 8.06, 18.6], [3.8, 9.4, 18.6], [3.82, 5.41, 20.48], [5.71, 6.74, 20.53], [5.72, 8.1, 22.42], [3.79, 9.36, 22.39], [3.36, 4.68, 24.49], [6.03, 6.88, 24.45], [7.47, 1.57, 37.77], [3.25, 7.27, 37.2], [2.44, 9.38, 37.21], [3.29, 0.68, 36.56], [0.71, 10.62, 36.39], [4.33, 9.17, 35.64], [1.58, 1.99, 35.89], [2.49, 7.71, 35.13], [2.46, 10.42, 34.77], [0.71, 9.04, 34.18], [7.56, 0.44, 34.2], [0.72, 2.52, 33.53], [3.25, 8.8, 33.28], [1.79, 0.22, 32.64], [4.07, 0.22, 32.66], [7.55, 9.51, 32.08], [7.55, 1.45, 31.69], [3.25, 7.24, 31.12], [2.48, 9.4, 31.09], [3.26, 0.75, 30.44], [0.72, 10.59, 30.2], [4.31, 9.19, 29.58], [1.54, 2.01, 29.54], [2.49, 7.7, 29.01], [2.45, 10.4, 28.59], [0.7, 9.01, 28.1], [7.56, 0.48, 27.87], [0.76, 2.55, 27.37], [3.17, 8.75, 27.17], [1.84, 0.24, 26.46], [4.08, 0.05, 26.68], [0.02, 9.43, 26.03], [2.41, 5.15, 37.77], [5.78, 0.11, 37.2], [4.97, 2.22, 37.21], [5.82, 4.26, 36.56], [3.24, 3.45, 36.39], [6.86, 2.01, 35.64], [4.11, 5.58, 35.89], [5.02, 0.55, 35.13], [4.99, 3.26, 34.77], [3.24, 1.88, 34.18], [2.5, 4.02, 34.2], [3.25, 6.1, 33.53], [5.78, 1.64, 33.28], [4.32, 3.8, 32.64], [6.6, 3.8, 32.66], [2.49, 2.35, 32.08], [2.49, 5.03, 31.69], [5.79, 0.09, 31.11], [5.02, 2.24, 31.09], [5.78, 4.31, 30.45], [3.24, 3.41, 30.21], [6.85, 1.99, 29.53], [4.06, 5.58, 29.59], [5.07, 0.57, 28.97], [5.03, 3.21, 28.58], [3.28, 1.87, 28.0], [2.46, 4.07, 27.98], [3.26, 6.14, 27.43], [5.75, 1.62, 26.99], [4.29, 3.84, 26.51], [6.62, 3.76, 26.48], [2.47, 2.5, 25.94], [4.94, 8.73, 37.77], [0.72, 3.69, 37.2], [7.5, 5.8, 37.21], [0.76, 7.84, 36.56], [5.77, 7.03, 36.39], [1.8, 5.59, 35.64], [6.64, 9.16, 35.89], [7.55, 4.13, 35.13], [7.53, 6.84, 34.77], [5.77, 5.46, 34.18], [5.03, 7.6, 34.2], [5.78, 9.68, 33.53], [0.72, 5.22, 33.28], [6.85, 7.38, 32.64], [1.54, 7.38, 32.66], [5.02, 5.93, 32.08], [5.02, 8.61, 31.69], [0.72, 3.65, 31.1], [7.54, 5.8, 31.1], [0.71, 7.9, 30.48], [5.77, 7.0, 30.22], [1.77, 5.58, 29.57], [6.59, 9.17, 29.59], [7.56, 4.12, 28.97], [7.56, 6.8, 28.62], [5.78, 5.44, 28.05], [5.0, 7.63, 27.97], [5.83, 9.66, 27.44], [0.65, 5.2, 27.12], [6.95, 7.38, 26.54], [1.64, 7.24, 26.3], [4.94, 5.92, 26.04]], "largest_force_eV_per_A": 0.068}, "run_times": ["structure search with the learned potential PET-MAD and D3 (176 atoms): 317 s on 16 vCPUs (AMD EPYC).", "r²SCAN+rVV10 potentials and edges of a bulk crystal in our DFT code (2 atoms): 4 s on 16 vCPUs (AMD EPYC).", "HSE06 band edges of a bulk crystal in our DFT code (2 atoms): 9 s on 16 vCPUs (Intel Xeon).", "r²SCAN+rVV10 relaxation of a slab in our DFT code, 3 runs (80 to 176 atoms): 33 to 367 s each on 16 vCPUs (AMD EPYC, Intel Xeon).", "r²SCAN+rVV10 single point of a slab in our DFT code, 3 runs (80 to 176 atoms): 92 to 539 s each on 16 vCPUs (AMD EPYC, Intel Xeon)."]}